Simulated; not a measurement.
{"property": "how strain changes a hop's barrier", "host": "hexagonal La2O3", "formula": "La2O3", "defect": "Cl on a site of O paired with a vacancy of O", "symbol": "Cl_O–v_O", "charges": [1], "method": "Plane-wave PAW DFT, as the runs below name it.", "no_result": "The saddle search didn't converge in 20 steps: the largest force is 4.43e-02 eV/Å against 2.5e-02, and the estimated curvature -1.544 eV/Å².", "run_times": ["r²SCAN relaxation and search for lower states of the perfect supercell, in the DFT code (120 atoms): 177 s on 8 vCPUs (AMD EPYC).", "r²SCAN relaxation and search for lower states, in the DFT code (119 atoms): 430 s on 8 vCPUs (Intel Xeon).", "r²SCAN relaxations and searches for lower states under strain of the perfect supercell, in the DFT code, 4 runs (120 atoms): 318 to 698 s each on 8 vCPUs (AMD EPYC).", "r²SCAN relaxations and searches for lower states under strain, in the DFT code (119 atoms): 7,840 s on 8 vCPUs (Intel Xeon).", "r²SCAN saddle search and search for lower states, in the DFT code, 2 runs (119 atoms): 5,277 to 8,585 s each on 8 vCPUs (AMD EPYC 9755, Intel Xeon)."]}